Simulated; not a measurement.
{"material": "P6₃/mmc MoS₂(0001) on R-3m Sr₂NI(0001)", "family": "junctions of semiconductors and insulators", "design": {"substrate": "Sr2NI", "film": "MoS2", "fit": 1}, "method": "One abrupt interface between two stoichiometric slabs in vacuum, at 0 K, with the film strained to the substrate. Indices are on the axes of each space group's standard setting. Each crystal was relaxed beforehand in r²SCAN+rVV10 in VASP. The learned potential PET-MAD ranked its faces and endings, and with D3 chose the arrangement, and but for magnetic metals and some other magnets set the film's thinning and inner displacements and each slab's far face, which DFT holds as they are. r²SCAN+rVV10 in our DFT code (PAW, 480 eV, dipole correction) relaxed up to 6 Å on each side of the interface, and the same atoms of each slab alone, for up to three pairs of endings. The values are those of the pair with the highest work of separation less the cost of its two cuts, which is the potential's less what the bare slabs gain in DFT. Band edges are those of the unstrained bulk crystals in HSE06, plus any spin–orbit shift from r²SCAN in VASP, lined up by the atoms' potentials in each slab's middle, and followed to the interface along any field there.", "check_against_measurements": {"summary": "The valence offsets were compared with published measurements on 103 pairs, whatever face was measured, and the conduction offsets on 40, many of them derived from measured gaps. They were 0.91 and 0.93 eV off (root mean square). Half of the valence offsets were within 0.38 eV, but 19 missed by over 1 eV, and the worst by 3.9 eV. Sorted afterwards, those with a face that is said to be made neutral by a partly filled plane, or with a warning of a field, did no better than predicting no change, and those with a gap of over 6 eV were about 1.2 eV off. The work and the dipole are unchecked. About a fifth of the library was added after this comparison: most of its magnets, ordered alloys and semimetals, every crystal of over 24 atoms, and those with Pr, Nd or a noble gas.", "properties": {"valence offset": {"bar": "missed, with a mean error in a change of 0.92 eV, against a bar of 0.35 and 1.76 for predicting no change", "least_change_taken_as_resolved": "0.95 eV"}, "conduction offset": {"bar": "missed, with a mean error in a change of 0.70 eV, against a bar of 0.35 and 1.42 for predicting no change", "least_change_taken_as_resolved": "0.95 eV"}}}, "known_limit": "Our DFT code often warns that a k-mesh, which is shifted off Γ, lacks the crystal's symmetry. For 107 bulk crystals with that warning, the HSE06 gaps were within 0.1 eV of VASP's. Its effect on the slabs is untested.", "warnings": ["Nothing tests how far the two crystals would react in time, or whether this interface could be grown. Other faces, endings or oxygen contents can give very different values."], "caution": "Some of these results are doubtful; see the notes after them.", "substrate": {"formula": "Sr2NI", "space_group": "R-3m", "lattice_lengths_A": [4.003, 4.003, 23.135], "face": "(0001)", "cells_in_the_ending": 2, "outer_planes_before_relaxing": "I, Sr₂ at 2.5 Å", "on_the_relaxed_bare_face": "each element's outermost atom lies at a depth of 0.0 Å for I, 2.4 Å for Sr and 3.7 Å for N", "hse06_gap_eV": 2.8, "r2scan_rvv10_gap_without_spin_orbit_coupling_eV": 2.2, "spin_orbit_coupling_included": true, "bare_ionisation_energy_eV": 5.92, "bare_electron_affinity_eV": 3.12}, "film": {"formula": "MoS2", "space_group": "P6_3/mmc", "lattice_lengths_A": [3.175, 3.175, 12.402], "face": "(0001)", "cells_in_the_ending": 1, "outer_planes_before_relaxing": "S, Mo at 1.6 Å", "on_the_relaxed_bare_face": "each element's outermost atom lies at a depth of 0.0 Å for S and 1.6 Å for Mo", "note": "The lattice lengths are the unstrained crystal's, and the bare levels the strained film's.", "hse06_gap_eV": 1.45, "r2scan_rvv10_gap_without_spin_orbit_coupling_eV": 1.01, "spin_orbit_coupling_included": true, "bare_ionisation_energy_eV": 5.49, "bare_electron_affinity_eV": 4.04}, "fit": "7 cells of MoS₂(0001) on 4 of Sr₂NI(0001), with [41-50] along [1-210], in 55.5 Å² and 132 atoms; the film is strained by −4.7% and −4.7% in the plane and +2.9% along its normal", "values": {"valence_offset_eV": 0.57, "conduction_offset_eV": -0.78, "work_of_separation_J_per_m2": 0.18, "shortest_distance_across_A": 3.72, "interface_dipole_eV": 0.15, "alignment": "straddling (type I), with the lower conduction edge in MoS₂ and the higher valence edge in MoS₂"}, "standard_errors": {}, "definitions": {"valence_offset_eV": "The film's valence edge less the substrate's.", "conduction_offset_eV": "The film's conduction edge less the substrate's.", "work_of_separation_J_per_m2": "The energy to part the interface into two relaxed slabs, with the film still strained.", "shortest_distance_across_A": "The shortest distance between an atom of the substrate and one of the film.", "interface_dipole_eV": "How far joining raises the film's levels against the substrate's, from where a common vacuum level puts them."}, "search": ["the learned potential PET-MAD, with D3's dispersion, relaxed 32 placings, and has a work of separation of 0.18 J/m² for this one", "Sr₂NI(0001) is made neutral by a partly filled outer plane, and ends, before relaxing and in 2 cells of its face, in I, Sr₂ at 2.5 Å", "MoS₂ ends, before relaxing and in one cell of its face, in S, Mo at 1.6 Å"], "other_endings": [], "bonding": "shortest distance across 3.72 Å (S–I, the film's atom first); contacts within 1.17 times their covalent radii and 0.7 Å of both atoms' shortest: none", "structure": {"cell_A": [[-8.005, 0.0, 0.0], [4.003, -6.933, 0.0], [0.0, 0.0, 61.44]], "symbols": "I Sr Sr N N Sr Sr I I Sr Sr N N Sr Sr I I Sr Sr N N Sr Sr I I Sr Sr N N Sr Sr I I Sr Sr N N Sr Sr I I Sr Sr N N Sr Sr I S Mo S S Mo S S Mo S S Mo S S Mo S S Mo S S Mo S S Mo S S Mo S S Mo S S Mo S S Mo S S Mo S S Mo S S Mo S S Mo S S Mo S S Mo S S Mo S S Mo S S Mo S S Mo S S Mo S S Mo S S Mo S S Mo S S Mo S S Mo S", "substrate_atoms": 48, "positions_from_the_learned_potential_A": [[-0.03, -2.33, 6.55], [-1.96, -3.44, 8.98], [-0.06, -0.03, 8.91], [-2.02, -1.16, 10.29], [-3.99, -4.61, 10.25], [-4.02, -2.32, 11.56], [0.01, -2.3, 11.59], [-6.0, -3.47, 14.1], [-2.0, -3.47, 14.1], [-2.0, -1.16, 16.64], [-4.0, -4.62, 16.64], [0.0, -2.31, 17.96], [-4.0, -2.31, 17.96], [-2.0, -3.47, 19.27], [-6.0, -3.47, 19.27], [-4.0, -4.62, 21.81], [-2.0, -1.16, 21.81], [-0.02, -2.32, 24.33], [-3.99, -2.3, 24.35], [-6.0, -3.45, 25.63], [-2.03, -3.48, 25.67], [0.05, -4.59, 27.0], [-4.04, -4.65, 26.94], [0.02, -2.3, 29.34], [1.97, -5.79, 6.55], [0.04, -6.91, 8.98], [1.94, -3.5, 8.91], [-0.02, -4.63, 10.29], [-5.99, -1.14, 10.25], [-2.01, -5.79, 11.56], [2.01, -5.77, 11.59], [-8.01, -0.0, 14.1], [-4.0, -0.0, 14.1], [-0.0, -4.62, 16.64], [-6.0, -1.16, 16.64], [2.0, -5.78, 17.96], [-2.0, -5.78, 17.96], [0.0, -6.93, 19.27], [-4.0, -6.93, 19.27], [-6.0, -1.16, 21.81], [-0.0, -4.62, 21.81], [1.98, -5.79, 24.33], [-1.99, -5.77, 24.36], [-3.99, -6.92, 25.63], [-4.03, -0.01, 25.66], [-1.95, -1.12, 27.0], [-6.04, -1.19, 26.94], [2.01, -5.76, 29.34], [-4.68, -0.96, 54.89], [-6.4, -0.63, 53.29], [-4.68, -0.96, 51.68], [-6.39, -0.64, 48.64], [-4.67, -0.97, 47.04], [-6.39, -0.64, 45.44], [-4.68, -0.96, 42.27], [-6.39, -0.63, 40.66], [-4.68, -0.96, 39.06], [-6.39, -0.63, 36.03], [-4.67, -0.96, 34.43], [-6.38, -0.63, 32.82], [2.18, -6.9, 54.89], [0.47, -6.57, 53.29], [2.18, -6.9, 51.68], [0.47, -6.58, 48.64], [2.19, -6.91, 47.04], [0.47, -6.58, 45.44], [2.19, -6.91, 42.27], [0.47, -6.58, 40.66], [2.19, -6.91, 39.06], [0.48, -6.57, 36.03], [2.19, -6.9, 34.43], [0.48, -6.57, 32.83], [-0.11, -4.92, 54.89], [-1.82, -4.59, 53.29], [-0.11, -4.92, 51.68], [-1.82, -4.6, 48.64], [-0.1, -4.93, 47.04], [-1.82, -4.6, 45.44], [-0.1, -4.93, 42.27], [-1.82, -4.6, 40.66], [-0.1, -4.93, 39.06], [-1.81, -4.59, 36.03], [-0.09, -4.92, 34.43], [-1.81, -4.59, 32.82], [-2.96, -5.91, 54.89], [-4.68, -5.58, 53.29], [-2.97, -5.91, 51.68], [-4.67, -5.59, 48.64], [-2.96, -5.92, 47.04], [-4.67, -5.59, 45.44], [-2.96, -5.92, 42.27], [-4.68, -5.59, 40.66], [-2.96, -5.92, 39.06], [-4.67, -5.58, 36.03], [-2.95, -5.91, 34.43], [-4.66, -5.58, 32.83], [-5.25, -3.93, 54.89], [1.04, -3.6, 53.29], [-5.25, -3.93, 51.68], [1.04, -3.61, 48.64], [-5.25, -3.94, 47.04], [1.04, -3.61, 45.44], [-5.25, -3.94, 42.27], [1.04, -3.61, 40.66], [-5.25, -3.94, 39.06], [1.05, -3.6, 36.03], [-5.24, -3.93, 34.43], [1.05, -3.6, 32.83], [0.47, -1.95, 54.89], [-1.25, -1.62, 53.29], [0.46, -1.95, 51.68], [-1.24, -1.63, 48.64], [0.47, -1.96, 47.04], [-1.24, -1.63, 45.44], [0.47, -1.95, 42.27], [-1.24, -1.62, 40.66], [0.47, -1.95, 39.06], [-1.24, -1.62, 36.03], [0.48, -1.95, 34.43], [-1.24, -1.61, 32.83], [-2.39, -2.94, 54.89], [-4.11, -2.61, 53.29], [-2.39, -2.94, 51.68], [-4.1, -2.62, 48.64], [-2.39, -2.95, 47.04], [-4.1, -2.62, 45.44], [-2.39, -2.95, 42.27], [-4.1, -2.61, 40.66], [-2.39, -2.94, 39.06], [-4.1, -2.6, 36.03], [-2.38, -2.94, 34.43], [-4.1, -2.61, 32.82]], "relaxed_positions_A": [[-0.03, -2.33, 6.55], [-1.96, -3.44, 8.98], [-0.06, -0.03, 8.91], [-2.02, -1.16, 10.29], [-3.99, -4.61, 10.25], [-4.02, -2.32, 11.56], [0.01, -2.3, 11.59], [-6.0, -3.47, 14.1], [-2.0, -3.47, 14.1], [-2.0, -1.16, 16.64], [-4.0, -4.62, 16.64], [0.0, -2.31, 17.96], [-4.0, -2.31, 17.96], [-2.0, -3.47, 19.27], [-6.0, -3.47, 19.27], [-4.0, -4.62, 21.81], [-2.0, -1.16, 21.81], [-0.01, -2.32, 24.34], [-3.99, -2.3, 24.36], [-5.99, -3.46, 25.64], [-2.02, -3.48, 25.67], [0.05, -4.59, 27.0], [-4.05, -4.65, 26.94], [0.04, -2.29, 29.36], [1.97, -5.79, 6.55], [0.04, -6.91, 8.98], [1.94, -3.5, 8.91], [-0.02, -4.63, 10.29], [-5.99, -1.14, 10.25], [-2.01, -5.79, 11.56], [2.01, -5.77, 11.59], [-8.01, 0.0, 14.1], [-4.0, 0.0, 14.1], [0.0, -4.62, 16.64], [-6.0, -1.16, 16.64], [2.0, -5.78, 17.96], [-2.0, -5.78, 17.96], [0.0, -6.93, 19.27], [-4.0, -6.93, 19.27], [-6.0, -1.16, 21.81], [0.0, -4.62, 21.81], [1.99, -5.78, 24.34], [-1.99, -5.77, 24.36], [-3.99, -6.92, 25.64], [-4.02, -0.01, 25.67], [-1.95, -1.13, 27.0], [-6.04, -1.18, 26.94], [2.01, -5.77, 29.36], [-4.67, -0.95, 55.03], [-6.39, -0.62, 53.43], [-4.67, -0.95, 51.82], [-6.38, -0.63, 48.78], [-4.67, -0.96, 47.18], [-6.38, -0.63, 45.58], [-4.67, -0.95, 42.4], [-6.38, -0.62, 40.8], [-4.67, -0.95, 39.2], [-6.38, -0.63, 36.04], [-4.67, -0.96, 34.43], [-6.38, -0.63, 32.82], [2.19, -6.89, 55.03], [0.47, -6.56, 53.43], [2.19, -6.89, 51.82], [0.48, -6.57, 48.78], [2.2, -6.9, 47.18], [0.48, -6.57, 45.58], [2.19, -6.9, 42.4], [0.48, -6.57, 40.8], [2.19, -6.9, 39.2], [0.48, -6.57, 36.04], [2.19, -6.9, 34.43], [0.48, -6.57, 32.83], [-0.1, -4.91, 55.03], [-1.81, -4.58, 53.43], [-0.1, -4.91, 51.82], [-1.81, -4.59, 48.78], [-0.09, -4.92, 47.18], [-1.81, -4.59, 45.58], [-0.09, -4.92, 42.4], [-1.81, -4.58, 40.8], [-0.09, -4.91, 39.2], [-1.81, -4.59, 36.04], [-0.09, -4.92, 34.43], [-1.81, -4.59, 32.82], [-2.96, -5.9, 55.03], [-4.67, -5.57, 53.43], [-2.96, -5.9, 51.82], [-4.67, -5.58, 48.78], [-2.95, -5.91, 47.18], [-4.67, -5.58, 45.58], [-2.95, -5.91, 42.4], [-4.67, -5.58, 40.8], [-2.95, -5.91, 39.2], [-4.67, -5.58, 36.04], [-2.95, -5.91, 34.43], [-4.66, -5.58, 32.83], [-5.24, -3.92, 55.03], [1.05, -3.59, 53.43], [-5.25, -3.92, 51.82], [1.05, -3.6, 48.78], [-5.24, -3.93, 47.18], [1.05, -3.6, 45.58], [-5.24, -3.92, 42.4], [1.05, -3.59, 40.8], [-5.24, -3.92, 39.2], [1.05, -3.6, 36.04], [-5.24, -3.93, 34.43], [1.05, -3.6, 32.82], [0.47, -1.94, 55.03], [-1.24, -1.61, 53.43], [0.47, -1.94, 51.82], [-1.24, -1.62, 48.78], [0.48, -1.95, 47.18], [-1.24, -1.62, 45.58], [0.48, -1.94, 42.4], [-1.24, -1.61, 40.8], [0.48, -1.94, 39.2], [-1.24, -1.62, 36.04], [0.48, -1.95, 34.43], [-1.24, -1.62, 32.82], [-2.39, -2.93, 55.03], [-4.1, -2.6, 53.43], [-2.39, -2.93, 51.82], [-4.1, -2.61, 48.78], [-2.38, -2.94, 47.18], [-4.09, -2.61, 45.58], [-2.38, -2.93, 42.4], [-4.1, -2.6, 40.8], [-2.38, -2.93, 39.2], [-4.09, -2.61, 36.04], [-2.38, -2.94, 34.43], [-4.1, -2.61, 32.82]], "largest_force_eV_per_A": 0.02}, "notes_on_the_results": {"warnings": ["Sr₂NI's bare levels, and so the dipole, are those of its partly filled plane, and may be far from a real surface's. So may the line-up, where the crystals hardly bond.", "In the slab of MoS₂, the elements' potentials have shifted from the bulk's by amounts that differ by 0.31 eV, and their mean places its edges."]}, "run_times": ["structure search with the learned potential PET-MAD and D3 (132 atoms): 113 s on 16 vCPUs (AMD EPYC).", "r²SCAN+rVV10 potentials and edges of a bulk crystal in our DFT code, 2 runs (4 to 6 atoms): 5 s each on 16 vCPUs (AMD EPYC, Intel Xeon).", "HSE06 band edges of a bulk crystal in our DFT code, 2 runs (4 to 6 atoms): 6 to 7 s each on 16 vCPUs (AMD EPYC).", "r²SCAN+rVV10 relaxation of a slab in our DFT code, 3 runs (48 to 132 atoms): 16 to 314 s each on 16 vCPUs (AMD EPYC, Intel Xeon).", "r²SCAN+rVV10 single point of a slab in our DFT code, 3 runs (48 to 132 atoms): 45 to 334 s each on 16 vCPUs (AMD EPYC, Intel Xeon)."]}